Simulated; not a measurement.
{"series": "Wet etching by peracetic acid with HF, as an oxidant, with 3 further water molecules: Ge–H, with SiH₃ or GeH₃ on the centre", "what_changes": "the number of GeH₃ groups on the centre", "about": "These values are gathered from the members' own records, and the series may have further members that aren't given here. A pair of members is compared in the methods that have both. The methods disagree on it if two put it in opposite orders, each by more than any stated margin, and it's otherwise too close to tell if one is within that margin. Signs are counted likewise. A percentage is null where the mean size is within the margin. Agreement between methods doesn't show that they're right.", "quantities": [{"quantity": "the free-energy barrier at 25 °C, in kJ/mol, as the largest rise from the separate reactants, their complex or an intermediate", "methods_and_checks": ["Each cluster is a free molecule, whose name gives the bond that breaks after a dash, or as atoms 1 and 2 of its SMILES, and one step's rate isn't a film's etch rate. The functionals' values are def2-TZVPD single points by PySCF 2.15.1, in SMD water unless another continuum is named, on B3LYP-D4's structures, which a learned potential proposed, and with B3LYP-D4's vibrations. Any CCSD(T) is Psi4 1.11's DLPNO, with MP2's correction to the basis limit and ωB97M-V's solvation. The separate reactants are the cluster alone, and the etchant with its waters, each at 1 mol/L but for water, which is pure. Every method's barrier is along the path whose top is the lowest found by ωB97M-V, though it may start from a minimum beside that path, and every method's highest free energy is on that same path, which needn't be the lowest by the other methods. These calculations missed their check against measurements. ωB97M-V's barriers are 13 kJ/mol (17%) off on average for molecules in water, and order 49 of 53 clearly different pairs rightly, but its differences are about as far off as the measured ones are large. Against films' etch rates it's 27 kJ/mol (30%) off for Si, Ge and their compounds, and 44 (54%) too low for metals' oxides. It orders only 24 of 35 clear pairs of films rightly, and wrongly makes nitride faster than silica in dilute HF, and Ge slower than Si in H₂O₂.", "In our oxidations by peroxides, ωB97M-V is on average 14 kJ/mol (about 12% of the barrier) above CCSD(T) at 100 highest saddles whose O–O is over 1.7 Å, by up to 49, but on average level with it at 292 shorter ones. So a barrier with a long O–O is probably too high, and its choice between two mechanisms with unlike O–O lengths is unreliable.", "The products' complex is the lowest oxidised form that was found, which may lie further steps beyond the last saddle.", "The etchant's parts start together, and the cost of bringing them together from a dilute bath is left out."], "members": [{"member": "Ge(SiH₃)₃–H", "note": "Oxidation in one step. Its zero leaves out the coming together of C₂H₄O₃ and HF from a dilute bath, whose free energy is +7 kJ/mol by ωB97M-V at 1 mol/L, from three waters round each. Its record lists a doubt.", "ωB97M-V": 127.3, "PBE0-D3(BJ)": 97.6, "r²SCAN-D4": 63.6, "LC-ωPBE-D3(BJ)": 145.3, "ωB97M-V in C-PCM": 137.4}, {"member": "Ge(GeH₃)₃–H", "note": "Oxidation in one step. Its zero leaves out the coming together of C₂H₄O₃ and HF from a dilute bath, whose free energy is +7 kJ/mol by ωB97M-V at 1 mol/L, from three waters round each. Its record lists a doubt.", "ωB97M-V": 117.0, "PBE0-D3(BJ)": 86.9, "r²SCAN-D4": 58.6, "LC-ωPBE-D3(BJ)": 131.6, "ωB97M-V in C-PCM": 136.6}], "agreement": {"margin": 4.0, "all methods": {"on_each_member's_sign": {"agree": 2, "disagree": 0}, "on_each_pair's_order": {"agree": 0, "disagree": 0, "too_close_to_tell": 1}}, "PBE0-D3(BJ) against ωB97M-V": {"on_each_member's_sign": {"agree": 2, "disagree": 0}, "on_each_pair's_order": {"agree": 1, "disagree": 0}, "mean_difference": -29.9, "mean_absolute_difference_as_percent_of_the_mean_size": 24.5, "mean_absolute_difference_in_changes_between_members_as_percent_of_their_mean_size": 3.9}, "r²SCAN-D4 against ωB97M-V": {"on_each_member's_sign": {"agree": 2, "disagree": 0}, "on_each_pair's_order": {"agree": 1, "disagree": 0}, "mean_difference": -61.0, "mean_absolute_difference_as_percent_of_the_mean_size": 50.0, "mean_absolute_difference_in_changes_between_members_as_percent_of_their_mean_size": 51.5}, "LC-ωPBE-D3(BJ) against ωB97M-V": {"on_each_member's_sign": {"agree": 2, "disagree": 0}, "on_each_pair's_order": {"agree": 1, "disagree": 0}, "mean_difference": 16.3, "mean_absolute_difference_as_percent_of_the_mean_size": 13.3, "mean_absolute_difference_in_changes_between_members_as_percent_of_their_mean_size": 33.0}, "ωB97M-V in C-PCM against ωB97M-V": {"on_each_member's_sign": {"agree": 2, "disagree": 0}, "on_each_pair's_order": {"agree": 0, "disagree": 0, "too_close_to_tell": 1}, "mean_difference": 14.9, "mean_absolute_difference_as_percent_of_the_mean_size": 12.2, "mean_absolute_difference_in_changes_between_members_as_percent_of_their_mean_size": 92.2}}}, {"quantity": "the path's highest free energy above the separate reactants at 25 °C, in kJ/mol", "methods_and_checks": ["Each cluster is a free molecule, whose name gives the bond that breaks after a dash, or as atoms 1 and 2 of its SMILES, and one step's rate isn't a film's etch rate. The functionals' values are def2-TZVPD single points by PySCF 2.15.1, in SMD water unless another continuum is named, on B3LYP-D4's structures, which a learned potential proposed, and with B3LYP-D4's vibrations. Any CCSD(T) is Psi4 1.11's DLPNO, with MP2's correction to the basis limit and ωB97M-V's solvation. The separate reactants are the cluster alone, and the etchant with its waters, each at 1 mol/L but for water, which is pure. Every method's barrier is along the path whose top is the lowest found by ωB97M-V, though it may start from a minimum beside that path, and every method's highest free energy is on that same path, which needn't be the lowest by the other methods. These calculations missed their check against measurements. ωB97M-V's barriers are 13 kJ/mol (17%) off on average for molecules in water, and order 49 of 53 clearly different pairs rightly, but its differences are about as far off as the measured ones are large. Against films' etch rates it's 27 kJ/mol (30%) off for Si, Ge and their compounds, and 44 (54%) too low for metals' oxides. It orders only 24 of 35 clear pairs of films rightly, and wrongly makes nitride faster than silica in dilute HF, and Ge slower than Si in H₂O₂.", "In our oxidations by peroxides, ωB97M-V is on average 14 kJ/mol (about 12% of the barrier) above CCSD(T) at 100 highest saddles whose O–O is over 1.7 Å, by up to 49, but on average level with it at 292 shorter ones. So a barrier with a long O–O is probably too high, and its choice between two mechanisms with unlike O–O lengths is unreliable.", "The products' complex is the lowest oxidised form that was found, which may lie further steps beyond the last saddle.", "The etchant's parts start together, and the cost of bringing them together from a dilute bath is left out."], "members": [{"member": "Ge(SiH₃)₃–H", "ωB97M-V": 127.3, "PBE0-D3(BJ)": 97.6, "r²SCAN-D4": 63.6, "LC-ωPBE-D3(BJ)": 145.3, "ωB97M-V in C-PCM": 137.4}, {"member": "Ge(GeH₃)₃–H", "ωB97M-V": 117.0, "PBE0-D3(BJ)": 86.9, "r²SCAN-D4": 58.6, "LC-ωPBE-D3(BJ)": 131.6, "ωB97M-V in C-PCM": 136.6}], "agreement": {"margin": 4.0, "all methods": {"on_each_member's_sign": {"agree": 2, "disagree": 0}, "on_each_pair's_order": {"agree": 0, "disagree": 0, "too_close_to_tell": 1}}, "PBE0-D3(BJ) against ωB97M-V": {"on_each_member's_sign": {"agree": 2, "disagree": 0}, "on_each_pair's_order": {"agree": 1, "disagree": 0}, "mean_difference": -29.9, "mean_absolute_difference_as_percent_of_the_mean_size": 24.5, "mean_absolute_difference_in_changes_between_members_as_percent_of_their_mean_size": 3.9}, "r²SCAN-D4 against ωB97M-V": {"on_each_member's_sign": {"agree": 2, "disagree": 0}, "on_each_pair's_order": {"agree": 1, "disagree": 0}, "mean_difference": -61.0, "mean_absolute_difference_as_percent_of_the_mean_size": 50.0, "mean_absolute_difference_in_changes_between_members_as_percent_of_their_mean_size": 51.5}, "LC-ωPBE-D3(BJ) against ωB97M-V": {"on_each_member's_sign": {"agree": 2, "disagree": 0}, "on_each_pair's_order": {"agree": 1, "disagree": 0}, "mean_difference": 16.3, "mean_absolute_difference_as_percent_of_the_mean_size": 13.3, "mean_absolute_difference_in_changes_between_members_as_percent_of_their_mean_size": 33.0}, "ωB97M-V in C-PCM against ωB97M-V": {"on_each_member's_sign": {"agree": 2, "disagree": 0}, "on_each_pair's_order": {"agree": 0, "disagree": 0, "too_close_to_tell": 1}, "mean_difference": 14.9, "mean_absolute_difference_as_percent_of_the_mean_size": 12.2, "mean_absolute_difference_in_changes_between_members_as_percent_of_their_mean_size": 92.2}}}]}